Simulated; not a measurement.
{"formula": "LiLuF4", "space_group": "I4_1/a", "property": "the elastic constants, and the bulk, shear and Young's moduli, in a hybrid", "method": {"name": "small strains in a hybrid, starting from the crystal as relaxed in r²SCANh", "program": "dft", "run_in": "r²SCANh", "as_run": ["The DFT code strained the relaxed crystal in r²SCANh. Its stresses are corrected for a coarse k-mesh by runs of r²SCAN."], "in_general": "The crystal is strained slightly along each independent direction, in the hybrid that relaxed it and its own magnetic order. Each cell's atoms are relaxed on a coarse k-mesh, and r²SCAN's change of stress on a fine one corrects for that, except in a magnetic or correlated insulator, or where a strain nearly closes r²SCAN's gap. The moduli are Hill's means at 0 K. The DFT code relaxes the crystal and each strained cell's atoms, and gives the stresses. Our own scripts combine them and fit the constants."}, "notes": ["The DFT code strained the relaxed crystal in r²SCANh. Its stresses are corrected for a coarse k-mesh by runs of r²SCAN."], "structure": {"origin_choice": 2, "cell": {"a": 5.1, "c": 10.501}, "sites": [["Li", "4a", 0, 0.25, 0.125], ["Lu", "4b", 0, 0.25, 0.625], ["F", "16f", 0.1662, 0.0329, 0.7941]], "relaxed_in": "r²SCANh", "starting_structure": "a guess, made by putting other elements into another crystal's structure, and relaxing or resizing it with learned potentials"}, "values": {"bulk_modulus_in_GPa": 95, "shear_modulus_in_GPa": 36, "Young's_modulus_in_GPa": 97}, "notes_on_the_results": {"notes": ["Elastic constants in GPa (atoms relaxed under strains of about 1%, x along a and y in the plane of a and b): C₁₁ = 140, C₁₂ = 60.3, C₁₃ = 68.9, C₃₃ = 186, C₄₄ = 43.8, C₆₆ = 22.8, C₁₆ = 13.6.", "A polycrystal, by Hill's mean: bulk modulus 94.6 GPa, shear modulus 36.3 GPa, Young's modulus 96.5 GPa, Poisson's ratio 0.33.", "Held at r²SCANh's lattice and not its own, and with its atoms relaxed, r²SCAN gives a bulk modulus of 95.2 GPa and a shear modulus of 35.5 GPa."]}, "run_times": {"this_calculation": ["r²SCAN relaxation in a fixed cell for the elastic constants (12 atoms, 128 k-points, 3 steps): 24 s on 4 vCPUs (Intel Xeon).", "r²SCAN relaxation in a fixed cell for the elastic constants, 4 runs (12 atoms, 128 k-points, 4 steps): 10 to 23 s each on 16 vCPUs, summing to 64 s.", "r²SCANh relaxation in a fixed cell for the elastic constants, 4 runs (12 atoms, 3×3×3 k-mesh): from 8 s (1 step) to 15 s (2 steps) on 16 vCPUs, summing to 45 s.", "r²SCAN single point for the elastic constants, 8 runs (12 atoms): from 16 s (3×3×3 k-mesh) to 42 s (128 k-points) on 4 vCPUs (Intel Xeon), summing to 3.5 min.", "Together these used 45 vCPU-minutes."]}}